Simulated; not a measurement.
{"subject": "Segregation of S to the Σ27 (115)[1-10] symmetric tilt boundary of Cu (fcc)", "series": ["Guests at the Σ27 (115)[1-10] symmetric tilt boundary of Cu (fcc), in which the guest changes", "S at the grain boundaries of Cu (fcc), in which the boundary changes", "S at the Σ27 (115)[1-10] symmetric tilt boundary of fcc metals, in which the host changes"], "method": "Plane-wave PAW r²SCAN, at a cutoff of 450 eV, with no spin–orbit coupling, zero-point energy or entropy. The periodic cell has 216 sites and one guest for every 1.00 nm² of the boundary, 7.6 Å from its images. Its size is fixed, and its second boundary, whose atoms are held, is 12.5 Å away. The learned potential PET-MAD proposed forms at the boundary from 68 starts. r²SCAN relaxed 10 of those forms, mostly the likeliest to be lowest. The perfect crystal, in a cell of 108 sites, was searched likewise. The starts had the guest both on sites and in holes, and an atom that it replaces goes to the perfect crystal. A guest beside a vacancy wasn't tried, and a large one may lie lower there. Relaxations ran to 0.015 eV/Å, looser than the program's default, on 3 k-points with a Gaussian smearing of 0.25 eV. Each energy is a single point on 24 k-points, at a smearing of 0.15 eV, with a search for lower electronic states, extrapolated to no smearing. In those the program solves a few k-points and interpolates to the rest, which isn't its default, and the search's trials take a coarser mesh. The other cells' meshes are about as dense. The other methods are such single points on r²SCAN's lowest structures, scaled to their own volume of Cu: PBEsol (360 eV, lengths × 0.9964) and RPBE (360 eV, lengths × 1.0269). Neighbours are an element's atoms up to 1.25 times as far as its nearest. A segregation energy is a form's energy less that of the guest's lowest form in the perfect crystal, so a negative one means that the boundary binds it. Whether the guest would dissolve or precipitate isn't tested.", "known_errors": "In our tests on 14 cases in metals, twice the area moved the lowest segregation energy by 0.04 eV on average (6% of the mean size, and at most 0.20 eV), and the change in the work of separation by 0.05 eV on average (5% of the mean size, and at most 0.39 eV). Harder searches on other potentials found a form over 0.05 eV lower, in the bulk or at the boundary, in none of 40 random cases, and on the faces in 1 of 40.", "lab_check": "This sort missed its lab check, of segregation energies in metals. Differences between guests' enthalpies in one metal were off by 0.43 eV, or 139% of their measured size. The median of three of our higher-energy boundaries stood for a polycrystal. Ours is the lowest site's energy at 0 K, while a measurement is made hot, and averages over many sites.", "clean_boundary": {"method": "r²SCAN", "crystal": "fcc", "sigma": 27, "disorientation_deg": 31.59, "energy_J_m2": 0.767, "excess_volume_A": 0.1, "work_of_separation_J_m2": 3.08, "roomiest_hole_radius_A": 1.9, "roomiest_hole_radius_in_the_bulk_A": 1.79, "repeat_in_coincidence_cells": 2, "found_by": "A search of 4,129 trials on interatomic potentials, ranked by the learned PET-MAD, varied the grains' slide, the boundary's number of atoms and its repeat, at the crystal's composition. r²SCAN relaxed the lowest candidates, and this is the lowest of those that ended soundly, or the simplest that ties with it. Another form lies within 3% of its energy."}, "in_the_perfect_crystal": [{"form": "in place of Cu", "r²SCAN": {"site_without_the_guest": {"neighbours": "12 Cu at a mean 2.53 Å", "Voronoi_volume_A3": 11.4}, "guest_to_neighbours_A": {"Cu": [2.55, 2.55, 2.55, 2.56, 2.56, 2.56, 2.56, 2.56, 2.57, 2.57, 2.57, 2.57]}, "guest_Voronoi_volume_A3": 11.9, "largest_move_of_the_host_A": 0.04, "guest_Bader_charge_e": -0.75}}, {"form": "interstitial", "r²SCAN": {"nearest_site_of_the_clean_cell_A": 1.5, "guest_to_neighbours_A": {"Cu": [2.08, 2.12, 2.13, 2.14, 2.16, 2.23]}, "guest_Voronoi_volume_A3": 9.6, "largest_move_of_the_host_A": 0.58, "guest_Bader_charge_e": -0.8, "above_the_lowest_eV": 1.96}}], "at_the_boundary": [{"form": "in place of Cu, 1.4 Å from the plane", "such_places_per_nm2": 6.02, "r²SCAN": {"site_without_the_guest": {"neighbours": "11 Cu at a mean 2.49 Å", "Voronoi_volume_A3": 11.5}, "guest_to_neighbours_A": {"Cu": [2.47, 2.47, 2.48, 2.48, 2.49, 2.54, 2.54, 2.55, 2.55, 2.56, 2.56]}, "guest_Voronoi_volume_A3": 11.8, "largest_move_of_the_host_A": 0.07, "guest_Bader_charge_e": -0.75, "segregation_energy_eV": -0.35}}, {"form": "in place of Cu, 1.0 Å from the plane", "such_places_per_nm2": 6.02, "r²SCAN": {"site_without_the_guest": {"neighbours": "12 Cu at a mean 2.57 Å", "Voronoi_volume_A3": 12.0}, "guest_off_that_site_A": 0.49, "guest_to_neighbours_A": {"Cu": [2.37, 2.37, 2.43, 2.44, 2.49, 2.49, 2.61, 2.61, 2.73, 2.86]}, "guest_Voronoi_volume_A3": 12.4, "largest_move_of_the_host_A": 0.31, "guest_Bader_charge_e": -0.77, "segregation_energy_eV": -0.34}}, {"form": "in place of Cu, 2.0 Å from the plane", "such_places_per_nm2": 6.02, "r²SCAN": {"site_without_the_guest": {"neighbours": "12 Cu at a mean 2.56 Å", "Voronoi_volume_A3": 11.7}, "guest_off_that_site_A": 0.4, "guest_to_neighbours_A": {"Cu": [2.37, 2.37, 2.47, 2.47, 2.48, 2.48, 2.57, 2.59, 2.64]}, "guest_Voronoi_volume_A3": 12.3, "largest_move_of_the_host_A": 0.15, "guest_Bader_charge_e": -0.76, "segregation_energy_eV": -0.34}}, {"form": "in place of Cu, 0.7 Å from the plane", "such_places_per_nm2": 6.02, "r²SCAN": {"site_without_the_guest": {"neighbours": "12 Cu at a mean 2.53 Å", "Voronoi_volume_A3": 11.3}, "guest_off_that_site_A": 0.31, "guest_to_neighbours_A": {"Cu": [2.4, 2.4, 2.41, 2.41, 2.45, 2.46, 2.47, 2.56, 2.59, 2.83, 2.84]}, "guest_Voronoi_volume_A3": 11.7, "largest_move_of_the_host_A": 0.19, "guest_Bader_charge_e": -0.77, "segregation_energy_eV": -0.33}}, {"form": "in place of Cu, 0.3 Å from the plane", "such_places_per_nm2": 6.02, "r²SCAN": {"site_without_the_guest": {"neighbours": "12 Cu at a mean 2.55 Å", "Voronoi_volume_A3": 11.5}, "guest_off_that_site_A": 0.38, "guest_to_neighbours_A": {"Cu": [2.35, 2.35, 2.37, 2.38, 2.57, 2.58, 2.62, 2.63, 2.63, 2.88, 2.9]}, "guest_Voronoi_volume_A3": 12.1, "largest_move_of_the_host_A": 0.13, "guest_Bader_charge_e": -0.76, "segregation_energy_eV": -0.31}}, {"form": "in place of Cu, 3.1 Å from the plane", "such_places_per_nm2": 6.02, "r²SCAN": {"site_without_the_guest": {"neighbours": "11 Cu at a mean 2.49 Å", "Voronoi_volume_A3": 11.5}, "guest_to_neighbours_A": {"Cu": [2.41, 2.47, 2.47, 2.47, 2.48, 2.48, 2.52, 2.55, 2.57, 2.63, 2.64]}, "guest_Voronoi_volume_A3": 11.8, "largest_move_of_the_host_A": 0.06, "guest_Bader_charge_e": -0.75, "segregation_energy_eV": -0.3}}, {"form": "in place of Cu, 2.4 Å from the plane (the roomiest site)", "such_places_per_nm2": 6.02, "r²SCAN": {"site_without_the_guest": {"neighbours": "13 Cu at a mean 2.64 Å", "Voronoi_volume_A3": 12.6}, "guest_off_that_site_A": 0.61, "guest_to_neighbours_A": {"Cu": [2.37, 2.39, 2.41, 2.42, 2.44, 2.54, 2.67, 2.72]}, "guest_Voronoi_volume_A3": 13.2, "largest_move_of_the_host_A": 0.16, "guest_Bader_charge_e": -0.73, "segregation_energy_eV": -0.2}}, {"form": "in place of Cu, 2.3 Å from the plane (the tightest site)", "such_places_per_nm2": 6.02, "r²SCAN": {"site_without_the_guest": {"neighbours": "12 Cu at a mean 2.50 Å", "Voronoi_volume_A3": 11.0}, "guest_to_neighbours_A": {"Cu": [2.44, 2.45, 2.45, 2.45, 2.46, 2.47, 2.53, 2.54, 2.55, 2.58, 2.62, 2.8]}, "guest_Voronoi_volume_A3": 11.3, "largest_move_of_the_host_A": 0.15, "guest_Bader_charge_e": -0.76, "segregation_energy_eV": -0.07}}], "lowest_form": {"segregation_energy_eV": {"r²SCAN": -0.35, "PBEsol": -0.33, "RPBE": -0.27}, "agreement": "The methods agree on the sign. In r²SCAN, PBEsol and RPBE the boundary binds the guest. They span 0.08 eV, or 23% of the largest."}, "cohesion": {"method": "The cell is parted at the weakest cut that was found for the clean boundary (others may be as weak) by 13 Å of vacuum, with a dipole correction, and relaxed. The change in the work of separation is the guest's energy on the faces less that in its lowest form at the boundary (Rice and Wang's measure), so a positive one strengthens it and a negative one embrittles it. This is ideal brittle parting, with no plasticity, and it matters only as far as the guest gathers there. r²SCAN relaxed 4 of the potential's forms on the faces.", "lab_check": "This sort passed its lab check, of the sign of a guest's effect on cohesion in metals. Most of those measurements are loose, and the size of the change is unchecked.", "doubts": ["Some of these results are doubtful; see the notes after them."], "with_the_guest_in_its_lowest_form_on_or_just_under_either_face": {"form": "added, 1.0 Å beyond the outermost plane of a face", "r²SCAN": {"guest_to_neighbours_A": {"Cu": [2.24, 2.24, 2.3, 2.3]}, "largest_move_of_the_host_A": 0.11, "guest_Bader_charge_e": -0.73, "change_in_work_function_eV": 0.23, "segregation_energy_eV": -2.8}, "change_in_work_of_separation_eV_per_guest": {"r²SCAN": -2.45, "PBEsol": -2.22, "RPBE": -2.2}, "at_this_coverage": {"r²SCAN": {"J_m2": -0.39, "percent_of_the_clean_work": -12.8}}, "agreement": "The methods agree on the sign. In r²SCAN, PBEsol and RPBE it lowers the work of separation of the boundary. They span 0.25 eV, or 10% of the largest."}, "with_the_guest_left_where_that_cut_finds_it": {"form": "0.3 Å beyond the outermost plane of a face, with one Cu site left empty 2.3 Å away", "r²SCAN": {"site_without_the_guest": {"neighbours": "8 Cu at a mean 2.50 Å"}, "guest_off_that_site_A": 2.28, "guest_to_neighbours_A": {"Cu": [2.2, 2.2, 2.2]}, "largest_move_of_the_host_A": 0.15, "guest_Bader_charge_e": -0.69, "change_in_work_function_eV": 0.23, "segregation_energy_eV": -1.97}, "change_in_work_of_separation_eV_per_guest": {"r²SCAN": -1.62, "PBEsol": -1.33, "RPBE": -1.54}, "at_this_coverage": {"r²SCAN": {"J_m2": -0.26, "percent_of_the_clean_work": -8.5}}, "agreement": "The methods agree on the sign. In r²SCAN, PBEsol and RPBE it lowers the work of this parting, which isn't the easiest. They span 0.29 eV, or 18% of the largest."}, "notes_on_the_results": {"doubts": ["Relaxed again without the guest, the host of the form that the cut leaves ends in another form, 0.22 eV below the clean parted cell in r²SCAN. The guest's energies there count from that host. If it takes that form only once the guest has gone, they're too high by as much."]}}, "structure": {"about": "The lowest form at the boundary, relaxed in r²SCAN, in Å, from the guest outwards. The boundary is normal to z.", "cell": [[7.585, 0.0, 0.0], [0.0, 13.138, 0.0], [0.0, 0.0, 24.966]], "atoms": "S 0.00 0.00 0.00; Cu -1.28 2.08 0.36; Cu 1.28 2.09 0.36; Cu 1.27 -1.39 1.62; Cu -1.28 -1.39 1.61; Cu 0.00 0.68 2.39; Cu 0.00 1.81 -1.78; Cu 0.00 -0.51 -2.49; Cu 1.27 -1.98 -0.96; Cu -1.28 -1.99 -0.97; Cu 2.56 -0.02 -0.07; Cu -2.56 -0.02 -0.07; Cu -0.01 -3.38 0.60; Cu -2.54 0.69 2.36; Cu 2.54 0.68 2.36; Cu 2.54 1.80 -1.79; Cu -2.54 1.80 -1.79; Cu -2.54 -0.51 -2.51; Cu 2.55 -0.51 -2.50; Cu -0.01 3.23 2.07; Cu 0.00 -2.92 -2.91; Cu 0.00 4.06 -0.72; Cu -1.26 1.13 -3.84; Cu 1.27 1.13 -3.84; Cu 0.00 -2.54 3.37; Cu 2.52 -3.34 0.61; Cu -2.53 -3.34 0.61; Cu 3.79 2.07 0.36; Cu 3.79 -1.38 1.61; Cu 3.79 -1.97 -0.96; Cu -1.26 -0.50 4.34; Cu 1.27 -0.50 4.34; Cu 2.52 3.22 2.07; Cu -2.53 3.22 2.07; Cu -1.27 2.09 3.98; Cu 1.27 2.10 3.98; Cu -1.26 3.62 -2.86; Cu 1.27 3.62 -2.86; Cu 2.53 4.05 -0.72; Cu -1.26 -4.47 -1.31; Cu -2.52 4.05 -0.73; Cu 1.26 -4.47 -1.31; Cu -1.26 -1.28 -4.48; Cu -2.53 -2.92 -2.91; Cu 1.27 -1.28 -4.48; Cu 2.53 -2.92 -2.91; Cu 2.52 -2.53 3.36; Cu -2.52 -2.54 3.36; Cu 1.26 -4.53 2.29; Cu -1.27 -4.53 2.29; Cu 1.27 5.17 1.06; Cu -1.26 5.17 1.05; Cu -3.79 1.13 -3.86; Cu 0.01 2.90 -4.93; Cu -3.79 -0.49 4.35; Cu -3.79 2.10 3.99; Cu 0.00 -5.93 0.31; Cu 0.01 0.37 -5.93; Cu -3.79 3.63 -2.87; Cu 1.26 4.60 3.63; Cu -1.27 4.60 3.63; Cu -3.79 -4.48 -1.31; Cu -3.79 -1.29 -4.51; Cu 0.01 1.21 5.94; Cu -2.52 2.90 -4.92; Cu 2.54 2.90 -4.93; Cu -1.25 -3.67 -4.92; Cu 1.27 -3.67 -4.92; Cu 0.01 -5.35 -3.29; Cu 3.79 -4.54 2.28; Cu 1.27 -2.96 5.51; Cu -1.26 -2.96 5.51; Cu -2.53 -5.90 0.32; Cu 2.53 -5.90 0.32; Cu 1.27 6.09 -1.70; Cu -1.26 6.09 -1.69; Cu -2.52 0.37 -5.93; Cu 2.53 0.37 -5.93; Cu -3.79 5.17 1.05; Cu 0.00 -4.79 4.42; Cu -2.52 1.21 5.94; Cu 2.53 1.21 5.95; Cu 0.00 3.64 5.57; Cu 0.01 -1.15 6.57; Cu 0.01 5.42 -3.92; Cu -2.52 -5.35 -3.28; Cu 2.54 -5.35 -3.28; Cu 0.02 -1.98 -6.55; Cu 3.79 4.59 3.62; Cu 2.52 -4.79 4.42; Cu -2.53 -4.79 4.42; Cu 0.00 6.53 2.72; Cu -2.52 3.65 5.57; Cu 2.53 3.65 5.57; Cu -2.52 -1.15 6.57; Cu 2.54 -1.15 6.57; Cu -2.51 5.43 -3.92; Cu 2.53 5.43 -3.92; Cu -3.78 -3.67 -4.91; Cu -2.51 -1.99 -6.56; Cu -3.79 -2.96 5.50; Cu 2.54 -1.99 -6.56; Cu -3.79 6.08 -1.69; Cu -1.25 2.18 -6.99; Cu 1.28 2.18 -6.99; Cu 2.53 6.53 2.72; Cu -2.53 6.53 2.72; Cu -1.25 4.67 -5.99; Cu 1.28 4.67 -5.99; Cu -0.01 6.05 5.15; Cu -1.25 0.51 8.00; Cu 1.28 0.51 8.00; Cu -1.25 -6.05 -5.35; Cu 1.28 -6.05 -5.35; Cu -1.26 2.90 7.58; Cu 1.27 2.90 7.58; Cu 0.02 -4.42 -6.93; Cu -3.78 2.18 -6.99; Cu -1.25 -0.28 -8.16; Cu 1.28 -0.28 -8.16; Cu 2.52 6.06 5.15; Cu -2.54 6.06 5.15; Cu 0.01 -3.68 7.58; Cu -3.78 4.67 -6.00; Cu -1.26 -5.44 6.50; Cu 1.27 -5.45 6.50; Cu -2.51 -4.42 -6.92; Cu 2.55 -4.42 -6.92; Cu -2.52 -3.67 7.57; Cu 2.54 -3.67 7.57; Cu -3.78 0.51 8.00; Cu -3.78 -6.06 -5.35; Cu -1.25 -1.91 8.65; Cu 1.28 -1.91 8.65; Cu -3.78 2.90 7.58; Cu -1.26 5.28 7.15; Cu 1.27 5.28 7.15; Cu -3.78 -0.29 -8.16; Cu 0.02 4.01 -8.07; Cu -1.25 -2.88 -8.52; Cu 1.28 -2.88 -8.53; Cu 3.79 -5.44 6.50; Cu 0.02 1.76 -9.12; Cu -2.51 4.01 -8.07; Cu 2.55 4.01 -8.07; Cu -3.78 -1.91 8.64; Cu -2.51 1.76 -9.12; Cu 2.54 1.76 -9.12; Cu -3.79 5.28 7.15; Cu 0.02 6.31 -7.34; Cu -3.78 -2.87 -8.52; Cu 0.02 2.14 9.58; Cu -2.51 6.31 -7.34; Cu 0.02 -0.27 9.99; Cu 2.55 6.31 -7.34; Cu -2.51 2.15 9.58; Cu 2.54 2.14 9.58; Cu 0.02 -1.47 -10.15; Cu 0.01 4.58 9.21; Cu -2.51 -0.27 9.99; Cu 2.55 -0.27 9.99; Cu -1.24 -5.37 -8.87; Cu 1.29 -5.37 -8.87; Cu -2.51 -1.47 -10.15; Cu 2.55 -1.47 -10.15; Cu 0.01 -6.20 8.58; Cu -2.52 4.58 9.21; Cu 2.54 4.58 9.21; Cu -1.25 -4.39 9.64; Cu 1.28 -4.39 9.64; Cu -2.52 -6.20 8.58; Cu 2.54 -6.20 8.58; Cu -1.25 3.75 -10.20; Cu 1.28 3.75 -10.20; Cu -1.25 0.59 -10.87; Cu 1.28 0.59 -10.87; Cu 0.02 -2.56 10.72; Cu -3.77 -5.37 -8.87; Cu 0.02 -4.02 -10.44; Cu -3.78 -4.39 9.64; Cu -2.51 -2.56 10.72; Cu 2.55 -2.56 10.72; Cu 0.02 5.83 -9.76; Cu -2.51 -4.02 -10.44; Cu 2.55 -4.02 -10.44; Cu -3.77 3.75 -10.20; Cu -3.77 0.59 -10.87; Cu -2.51 5.83 -9.76; Cu 2.55 5.83 -9.76; Cu -1.24 1.19 11.52; Cu 1.29 1.19 11.52; Cu -1.25 3.69 11.18; Cu 1.28 3.69 11.18; Cu 0.02 2.55 -11.87; Cu -3.77 1.19 11.52; Cu -3.78 3.69 11.18; Cu -2.51 2.55 -11.87; Cu 2.55 2.55 -11.87; Cu 0.02 -0.74 12.41; Cu -1.25 -2.82 -12.11; Cu 1.28 -2.82 -12.11; Cu -1.25 6.28 10.81; Cu 1.28 6.28 10.81; Cu -2.51 -0.74 12.41; Cu 2.55 -0.74 12.41; Cu 0.02 -4.82 11.77; Cu -1.25 -5.97 -11.44; Cu -2.51 -4.81 11.78; Cu 1.28 -5.97 -11.44; Cu 2.54 -4.81 11.78; Cu -3.77 -2.82 -12.11; Cu -3.78 6.28 10.81; Cu 0.02 5.10 -12.16; Cu -2.51 5.10 -12.16; Cu 2.55 5.10 -12.16; Cu -3.77 -5.97 -11.44"}, "run_times": ["relaxations with the learned potential PET-MAD, which propose the guest's sites, 3 runs (108 to 216 atoms): 130 to 471 s each on 16 vCPUs (AMD EPYC, Intel Xeon).", "r²SCAN relaxation, 4 runs (108 to 109 atoms): 79 to 245 s each on 8 vCPUs (AMD EPYC).", "r²SCAN single point, with a search for lower electronic states, in the DFT code (108 atoms): 354 s on 16 vCPUs (AMD EPYC).", "r²SCAN single point, with a search for lower electronic states, in the DFT code, 2 runs (108 to 109 atoms): 29 to 35 s each on one H200.", "PBEsol stresses of the perfect crystal, for its lattice, in the DFT code (1 atoms): 4 s on 16 vCPUs (AMD EPYC).", "PBEsol single point, with a search for lower electronic states, in the DFT code, 2 runs (108 atoms): 319 to 324 s each on 8 vCPUs (AMD EPYC).", "RPBE stresses of the perfect crystal, for its lattice, in the DFT code (1 atoms): 5 s on 16 vCPUs (AMD EPYC).", "RPBE single point, with a search for lower electronic states, in the DFT code, 2 runs (108 atoms): 350 to 466 s each on 8 vCPUs (AMD EPYC).", "r²SCAN relaxation, 19 runs (216 to 217 atoms): 132 to 1,027 s each on 16 vCPUs (AMD EPYC, Intel Xeon).", "r²SCAN single point, with a search for lower electronic states, in the DFT code, 4 runs (216 to 217 atoms): 59 to 98 s each on one H100.", "r²SCAN relaxation (216 atoms): 14 s on one H100.", "r²SCAN single point, with a search for lower electronic states, in the DFT code, 9 runs (216 atoms): 741 to 1,281 s each on 32 vCPUs (AMD EPYC, AMD EPYC 9755, Intel Xeon).", "PBEsol single point, with a search for lower electronic states, in the DFT code, 2 runs (216 atoms): 578 to 695 s each on 16 vCPUs (AMD EPYC).", "RPBE single point, with a search for lower electronic states, in the DFT code, 2 runs (216 atoms): 1,674 to 2,165 s each on 16 vCPUs (AMD EPYC 9755, Intel Xeon).", "PBEsol single point, with a search for lower electronic states, in the DFT code, 4 runs (216 to 217 atoms): 34 s each on one H100.", "RPBE single point, with a search for lower electronic states, in the DFT code, 4 runs (216 to 217 atoms): 35 to 41 s each on one H100."]}